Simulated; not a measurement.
{"material": "P4mm BaTiO₃(100) on Pm-3m SrTiO₃(100)", "family": "junctions of semiconductors and insulators", "design": {"substrate": "SrTiO3", "film": "BaTiO3", "fit": 1}, "method": "One abrupt interface between two stoichiometric slabs in vacuum, at 0 K, with the film strained to the substrate. The bulk runs that line the slabs up are on that build too, but HSE06's edges are from an earlier one, and keep the places that they have there against the middle of r²SCAN+rVV10's gap. Indices are on the axes of each space group's standard setting. Each crystal was relaxed beforehand in r²SCAN+rVV10 in VASP. The learned potential PET-MAD ranked its faces and endings, and with D3 chose the arrangement, and but for magnetic metals and some other magnets set the film's thinning and inner displacements and each slab's far face, which DFT at first holds as they are. On earlier builds of our DFT code (PAW, 480 eV, dipole correction), r²SCAN+rVV10 first relaxed up to 6 Å on each side of the interface, and the same atoms of each slab alone, for up to three pairs of endings. The reported pair is the one that then had the highest work of separation less the cost of its two cuts, which is the potential's less what the bare slabs gain in DFT. Our DFT code's own optimiser moved every atom of the film, in the joined cell and alone, and the substrate's outer layers in the joined cell. The bare substrate stayed as it was. Band edges are those of the unstrained bulk crystals in HSE06, plus any spin–orbit shift, lined up by the atoms' potentials in each slab's middle, and followed to the interface along any field there. The spin–orbit shifts of SrTiO₃ and BaTiO₃ are from r²SCAN in VASP.", "check_against_measurements": {"summary": "The valence offsets were compared with published measurements on 103 pairs, whatever face was measured, and the conduction offsets on 40, many of them derived from measured gaps. They were 0.91 and 0.93 eV off (root mean square). Half of the valence offsets were within 0.38 eV, but 19 missed by over 1 eV, and the worst by 3.9 eV. Sorted afterwards, those with a face that is said to be made neutral by a partly filled plane, or with a warning of a field, did no better than predicting no change, and those with a gap of over 6 eV were about 1.2 eV off. The work and the dipole are unchecked. About a fifth of the library was added after this comparison: most of its magnets, ordered alloys and semimetals, every crystal of over 24 atoms, and those with Pr, Nd or a noble gas.", "properties": {"valence offset": {"bar": "missed, with a mean error in a change of 0.92 eV, against a bar of 0.35 and 1.76 for predicting no change", "least_change_taken_as_resolved": "0.95 eV"}, "conduction offset": {"bar": "missed, with a mean error in a change of 0.70 eV, against a bar of 0.35 and 1.42 for predicting no change", "least_change_taken_as_resolved": "0.95 eV"}}}, "warnings": ["Nothing tests how far the two crystals would react in time, or whether this interface could be grown. Other faces, endings or oxygen contents can give very different values."], "caution": "Some of these results are doubtful; see the notes after them.", "substrate": {"formula": "SrTiO3", "space_group": "Pm-3m", "lattice_lengths_A": [3.902, 3.902, 3.902], "face": "(100)", "cells_in_the_ending": 1, "outer_planes_before_relaxing": "SrO, TiO₂ at 2.0 Å", "on_the_relaxed_bare_face": "each element's outermost atom lies at a depth of 0.0 Å for O, 0.2 Å for Sr and 1.9 Å for Ti", "hse06_gap_eV": 3.34, "r2scan_rvv10_gap_without_spin_orbit_coupling_eV": 2.26, "spin_orbit_coupling_included": true, "bare_ionisation_energy_eV": 4.57, "bare_electron_affinity_eV": 1.24}, "film": {"formula": "BaTiO3", "space_group": "P4mm", "lattice_lengths_A": [3.976, 3.976, 4.038], "face": "(100)", "cells_in_the_ending": 1, "outer_planes_before_relaxing": "TiO₂, BaO at 2.0 Å", "on_the_relaxed_bare_face": "each element's outermost atom lies at a depth of 0.0 Å for O, 0.1 Å for Ti and 2.0 Å for Ba", "note": "The lattice lengths are the unstrained crystal's, and the bare levels the strained film's.", "hse06_gap_eV": 3.28, "r2scan_rvv10_gap_without_spin_orbit_coupling_eV": 2.21, "spin_orbit_coupling_included": true, "bare_ionisation_energy_eV": 7.42, "bare_electron_affinity_eV": 4.14}, "fit": "1 cell of BaTiO₃(100) on 1 of SrTiO₃(100), with [001] along [010], in 15.2 Å² and 50 atoms; the film is strained by −1.9% and −3.4% in the plane, and started at +4.6% along its normal", "values": {"valence_offset_eV": 0.12, "conduction_offset_eV": 0.07, "work_of_separation_J_per_m2": 2.96, "shortest_distance_across_A": 1.94, "interface_dipole_eV": 2.97, "alignment": "between types I and II, as the two conduction edges are nearly level"}, "standard_errors": {}, "definitions": {"valence_offset_eV": "The film's valence edge less the substrate's.", "conduction_offset_eV": "The film's conduction edge less the substrate's.", "work_of_separation_J_per_m2": "The energy to part the interface into two relaxed slabs, with the film still strained.", "shortest_distance_across_A": "The shortest distance between an atom of the substrate and one of the film.", "interface_dipole_eV": "How far joining raises the film's levels against the substrate's, from where a common vacuum level puts them."}, "search": ["the learned potential PET-MAD, with D3's dispersion, relaxed 32 placings of 4 pairs of endings, and has a work of separation of 3.07 J/m² for this one", "SrTiO₃ ends, before relaxing and in one cell of its face, in SrO, TiO₂ at 2.0 Å", "BaTiO₃ ends, before relaxing and in one cell of its face, in TiO₂, BaO at 2.0 Å"], "other_endings": ["ranked 0.29 J/m² behind, while the films were nearly rigid, was the pair with SrTiO₃ ending in TiO₂, SrO at 2.0 Å and BaTiO₃ ending in BaO, TiO₂ at 2.0 Å", "ranked 0.55 J/m² behind, while the films were nearly rigid, was the pair with SrTiO₃ ending in TiO₂, SrO at 2.0 Å", "only the first pair of endings had its film freed, so the others' values aren't given"], "bonding": "shortest distance across 1.94 Å (Ti–O, the film's atom first); contacts within 1.17 times their covalent radii and 0.7 Å of both atoms' shortest: Ti–O 6.6 per nm² at 1.94 Å, O–Sr 26.3 per nm² at 2.73–2.74 Å", "structure": {"cell_A": [[3.902, 0.0, 0.0], [0.0, 3.902, 0.0], [0.0, 0.0, 51.2]], "symbols": "Ti O O Sr O Ti O O Sr O Ti O O Sr O Ti O O Sr O Ti O O Sr O Ba O Ti O O Ba O Ti O O Ba O Ti O O Ba O Ti O O Ba O Ti O O", "substrate_atoms": 25, "positions_from_the_learned_potential_A": [[1.89, 1.9, 6.75], [0.05, 1.98, 6.66], [1.99, 0.03, 6.65], [3.87, 3.89, 8.49], [1.97, 1.96, 8.59], [1.91, 1.95, 10.56], [0.02, 1.95, 10.54], [1.98, 0.0, 10.54], [0.0, 0.0, 12.48], [1.95, 1.95, 12.48], [1.95, 1.95, 14.43], [0.0, 1.95, 14.43], [1.95, 0.0, 14.43], [0.0, 0.0, 16.38], [1.95, 1.95, 16.38], [1.95, 1.95, 18.33], [0.0, 1.95, 18.33], [1.95, 0.0, 18.33], [3.9, 0.0, 20.3], [1.95, 1.95, 20.24], [1.95, 1.95, 22.24], [0.0, 1.95, 22.19], [1.95, 0.0, 22.19], [3.9, 3.9, 24.19], [1.96, 1.96, 24.13], [0.0, 3.89, 44.54], [1.95, 1.94, 44.55], [1.95, 1.94, 42.66], [0.01, 1.95, 42.6], [1.96, 3.9, 42.6], [0.01, 3.89, 40.53], [1.95, 1.95, 40.49], [1.98, 1.9, 38.61], [3.88, 2.0, 38.43], [1.93, 0.04, 38.43], [0.01, 3.89, 36.45], [1.95, 1.96, 36.29], [1.98, 1.9, 34.46], [3.88, 2.0, 34.28], [1.93, 0.04, 34.28], [0.01, 3.89, 32.29], [1.95, 1.96, 32.13], [1.95, 1.94, 30.27], [0.0, 1.96, 30.15], [1.95, 0.01, 30.15], [3.9, 3.9, 28.17], [1.95, 1.96, 28.07], [1.94, 1.95, 26.16], [0.01, 1.95, 26.05], [1.96, 0.01, 26.05]], "relaxed_positions_A": [[1.89, 1.9, 6.75], [0.05, 1.98, 6.66], [1.99, 0.03, 6.65], [3.87, 3.89, 8.49], [1.97, 1.96, 8.59], [1.91, 1.95, 10.56], [0.02, 1.95, 10.54], [1.98, 0.0, 10.54], [0.0, 0.0, 12.48], [1.95, 1.95, 12.48], [1.95, 1.95, 14.43], [0.0, 1.95, 14.43], [1.95, 0.0, 14.43], [0.0, 0.0, 16.38], [1.95, 1.95, 16.38], [1.95, 1.95, 18.33], [0.0, 1.95, 18.33], [1.95, 0.0, 18.33], [3.9, -0.0, 20.28], [1.95, 1.95, 20.28], [1.95, 1.95, 22.22], [-0.0, 1.95, 22.22], [1.95, 0.0, 22.22], [3.9, 3.9, 24.16], [1.95, 1.95, 24.17], [0.0, 3.9, 44.24], [1.95, 1.95, 44.25], [1.95, 1.95, 42.33], [-0.0, 1.95, 42.31], [1.95, 3.9, 42.31], [0.0, 3.9, 40.24], [1.95, 1.95, 40.25], [1.95, 1.95, 38.24], [3.9, 1.95, 38.24], [1.95, 0.0, 38.24], [0.0, 3.9, 36.21], [1.95, 1.95, 36.21], [1.96, 1.94, 34.19], [3.9, 1.96, 34.19], [1.95, 0.01, 34.19], [0.0, 3.9, 32.17], [1.95, 1.96, 32.17], [1.95, 1.95, 30.15], [-0.0, 1.96, 30.15], [1.95, 0.01, 30.15], [3.9, 3.9, 28.13], [1.95, 1.95, 28.13], [1.95, 1.95, 26.11], [0.0, 1.95, 26.08], [1.95, 0.0, 26.08]], "largest_force_eV_per_A": 0.035}, "notes_on_the_results": {"warnings": ["The slab of BaTiO₃ carries a field, by which its levels are put 0.16 eV higher at the interface than in its middle. The values are less sure for that.", "The film is thin, and has vacuum above it, so one under an electrode could keep more polarisation. Where the cell is wide enough, it may have lost its field by splitting into columns that are polarised in opposite directions, in a pattern that depends on the cell and can differ between the joined cell and the film alone. The comparison with measurements had nearly rigid films, and doesn't test a freed one.", "The pairs of endings were ranked with nearly rigid films, and another could come first if its film were freed too. The standard errors don't allow for that, or for a tie."]}, "run_times": ["structure search with the learned potential PET-MAD and D3 (50 atoms): 169 s on 16 vCPUs (AMD EPYC).", "r²SCAN+rVV10 potentials and edges of a bulk crystal in our DFT code, 2 runs (5 atoms): 4 to 7 s each on 16 vCPUs (AMD EPYC, Intel Xeon).", "HSE06 band edges of a bulk crystal in our DFT code, 2 runs (5 atoms): 5 to 14 s each on 16 vCPUs (Intel Xeon).", "r²SCAN+rVV10 relaxation of a slab in our DFT code, 3 runs (25 to 50 atoms): 151 to 1,044 s each on 16 vCPUs (AMD EPYC, Intel Xeon).", "r²SCAN+rVV10 single point of a slab in our DFT code, 3 runs (25 to 50 atoms): 39 to 193 s each on 16 vCPUs (AMD EPYC).", "r²SCAN+rVV10 relaxation of a slab in our DFT code, 4 runs (25 to 50 atoms): 20 to 90 s each on 16 vCPUs (AMD EPYC, Intel Xeon).", "r²SCAN+rVV10 single point of a slab in our DFT code, 4 runs (25 to 50 atoms): 11 to 44 s each on 16 vCPUs (AMD EPYC).", "r²SCAN+rVV10 single point of a slab in our DFT code, 5 runs (25 to 50 atoms): 20 to 305 s each on 8 vCPUs (AMD EPYC, Intel Xeon).", "potentials and band edges of a bulk crystal in our DFT code, in r²SCAN+rVV10, 2 runs (5 atoms): 9 s each on 16 vCPUs (AMD EPYC, Intel Xeon).", "r²SCAN+rVV10 relaxation of a slab in our DFT code, by its own optimiser, 2 runs (25 to 50 atoms): 88 to 174 s each on 16 vCPUs (AMD EPYC, Intel Xeon).", "HSE06 band edges of SrTiO₃, at listed points and over the zone, in our DFT code (5 atoms): 12 s on 16 vCPUs (Intel Xeon).", "HSE06 band edges of BaTiO₃, at listed points and over the zone, in our DFT code (5 atoms): 11 s on 16 vCPUs (AMD EPYC)."]}